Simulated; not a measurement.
{"formula": "TaW3Mo8", "space_group": "Immm", "property": "plasma frequency and Fermi velocity", "method": {"name": "r²SCAN", "program": "The DFT code and BoltzTraP2 26.3.1", "known_error": "In our tests on 28 metals, its plasma frequencies missed the measured ones by 13% in the median and were mostly too high, most of all in the magnets Fe and FeSn, at 1.7 and 2.6 times the measured."}, "notes": ["The sums over the Fermi surface are at 300 K, without spin–orbit coupling. The plasma frequency is Drude's, unscreened. All electrons are taken to have one mean free path λ, which isn't calculated. Correlations that make electrons heavier are left out."], "caution": "Some of these results are doubtful; see the notes after them.", "structure": {"cell": {"a": 4.471, "b": 8.958, "c": 9.509}, "sites": [["Ta", "2a", 0, 0, 0], ["W", "2d", 0.5, 0, 0.5], ["W", "4h", 0, 0.2493, 0.5], ["Mo", "4i", 0, 0, 0.3333], ["Mo", "4j", 0.5, 0, 0.1692], ["Mo", "8l", 0, 0.2518, 0.1676]], "relaxed_in": "r²SCAN", "starting_structure": "a guess, made by putting other elements into another crystal's structure, and relaxing or resizing it with learned potentials"}, "values": {"plasma_frequency_eV": 7.04, "rms_fermi_velocity_1e5_m_per_s": 8.07, "resistivity_times_mean_free_path_1e-16_ohm_m2": 8.43, "lowest_plasma_frequency_eV": 7.0, "highest_plasma_frequency_eV": 7.07, "resistivity_times_mean_free_path_along_best_axis_1e-16_ohm_m2": 7.96, "resistivity_times_mean_free_path_along_worst_axis_1e-16_ohm_m2": 8.75}, "ground_state": {"method": "r²SCAN", "program": "dft", "energy_above_hull_meV_per_atom": 3, "magnetic_order": "none"}, "notes_on_the_results": {"notes": ["The plasma frequency is 7.07 eV along c, 7.05 along b and 7.00 along a, with a root mean square of 7.04. On their own k-mesh, these sums have 0.46 states per eV and atom at the Fermi level.", "The resistivity times λ is 7.96 × 10⁻¹⁶ Ω m² along c, 8.64 along a and 8.75 along b, with a harmonic mean of 8.43.", "A check of the slopes at some points suggests that the interpolation makes the plasma frequency about 3% too low.", "The remaining notes are on the crystal's structure and ground state.", "Learned potentials relaxed some other structures of this formula and put them higher, and DFT didn't calculate them, so one may still be lower."]}, "run_times": {"this_property": ["r²SCAN single point with band energies, 23 runs (12 atoms, 288 k-points): from 10 s (bands at 78 k-points) to 52 s (bands at 1,079 k-points) on 16 vCPUs (AMD EPYC), summing to 13 min.", "BoltzTraP2, band interpolation and Boltzmann transport, 4 runs (12 atoms): from 6 s (6 bands, 78 irreducible k-points) to 19 s (7 bands, 1,319 irreducible k-points) on 4 vCPUs (AMD EPYC), summing to 44 s.", "BoltzTraP2, band interpolation and Boltzmann transport, 2 runs (12 atoms, 7 bands): 72 s (3,872 irreducible k-points) and 5.6 min (9,708 irreducible k-points) on 32 vCPUs (AMD EPYC).", "Together these used 7.0 vCPU-hours."]}}